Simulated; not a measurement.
{"formula": "Hf2Nb2Al3", "space_group": "P6/mmm", "property": "plasma frequency and Fermi velocity", "method": {"name": "r²SCAN", "program": "The DFT code and BoltzTraP2 26.3.1", "known_error": "In our tests on 28 metals, its plasma frequencies missed the measured ones by 13% in the median and were mostly too high, most of all in the magnets Fe and FeSn, at 1.7 and 2.6 times the measured."}, "notes": ["BoltzTraP2 interpolated the bands from 2160 irreducible k-points. The sums over the Fermi surface are at 300 K, without spin–orbit coupling. The plasma frequency is Drude's, unscreened. All electrons are taken to have one mean free path λ, which isn't calculated. Correlations that make electrons heavier are left out."], "values": {"plasma_frequency_eV": 3.71, "rms_fermi_velocity_1e5_m_per_s": 4.56, "resistivity_times_mean_free_path_1e-16_ohm_m2": 17.4, "lowest_plasma_frequency_eV": 3.58, "highest_plasma_frequency_eV": 3.96, "resistivity_times_mean_free_path_along_best_axis_1e-16_ohm_m2": 17.1, "resistivity_times_mean_free_path_along_worst_axis_1e-16_ohm_m2": 18.1}, "structure": {"cell": {"a": 5.253, "c": 5.211}, "sites": [["Hf", "2c", "1/3", "2/3", 0], ["Nb", "2e", 0, 0, 0.2326], ["Al", "3g", 0.5, 0, 0.5]], "relaxed_in": "r²SCAN", "starting_structure": "a guess, made by putting other elements into another crystal's structure, and relaxing or resizing it with learned potentials"}, "ground_state": {"method": "r²SCAN", "program": "dft", "energy_above_hull_meV_per_atom": 0, "magnetic_order": "none"}, "notes_on_the_results": {"notes": ["The plasma frequency is 3.58 eV in the ab plane and 3.96 along c, with a root mean square of 3.71. On their own k-mesh, these sums have 0.45 states per eV and atom at the Fermi level.", "The resistivity times λ is 17.1 × 10⁻¹⁶ Ω m² in the ab plane and 18.1 along c, with a harmonic mean of 17.4."]}, "run_times": {"this_property": ["r²SCAN single point with band energies, 2 runs (7 atoms, 8×8×8 k-mesh): 13 s (bands at 60 k-points) and 14 s (bands at 147 k-points) on 4 vCPUs (AMD EPYC).", "r²SCAN single point with band energies, 7 runs (7 atoms, 8×8×8 k-mesh): from 5 s (bands at 360 k-points) to 24 s (bands at 2,160 k-points) on 16 vCPUs (AMD EPYC), summing to 86 s.", "BoltzTraP2, band interpolation and Boltzmann transport, 5 runs (7 atoms): from 6 s (5 bands, 60 irreducible k-points) to 42 s (6 bands, 2,160 irreducible k-points) on 4 vCPUs (AMD EPYC), summing to 75 s.", "Together these used 30 vCPU-minutes."]}}